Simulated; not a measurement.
{"series": "Adsorption of the hydrides of C, N, O and F on fluorinated rutile TiO₂(110), with 5.2 terminal F and 5.2 bridging F per nm², beyond DFT", "what_changes": "the element", "about": "These values are gathered from the members' own records, and the series may have further members that aren't given here. A pair of members is compared in the methods that have both. The methods disagree on it if two put it in opposite orders, each by more than any stated margin, and it's otherwise too close to tell if one is within that margin. Signs are counted likewise. A percentage is null where the mean size is within the margin. Agreement between methods doesn't show that they're right.", "quantities": [{"quantity": "adsorption energy, in eV", "methods_and_checks": ["Plane-wave PAW DFT, with one adsorbate in a periodic slab's cell. A learned potential proposed the poses, r²SCAN+rVV10 relaxed the best, and the other functionals took its lowest structure, which they relaxed again on metals and left as it was elsewhere, so another form may be lower in them. Each value is for the lowest structure found in which the adsorbate stays whole, counted from the clean slab and the free adsorbate, and is negative for binding. A member that reacted in every start, or in effect in its lowest structure, is missing. Reactions weren't searched for and no barrier was calculated, so a member with no remark on a lower product may be only metastable too. Members can also differ in their cell, as each one's coverage shows, and unlike surfaces in their slab's thickness and in how fully they're ended. The methods beyond DFT are single points on r²SCAN+rVV10's structures. The RPA takes the whole slab and PBEsol's orbitals, and rSE adds renormalised single excitations. A CCSD(T)-corrected value is RPA+rSE's on the slab, or failing that r²SCAN+rVV10's, plus CCSD(T)'s difference from it on a capped cluster."], "members": [{"member": "NH3", "note": "0.9 per nm²; N bonded to the surface's Ti at 2.23 Å, hydrogen-bonded; counted from a metastable form of the clean slab; in r²SCAN+rVV10 its class is unchecked against measurements; in RPA+rSE its class is unchecked against measurements", "RPA+rSE": -0.77, "RPA": -0.76, "r²SCAN+rVV10": -0.88, "rev-vdW-DF2": -0.74, "RPBE-D3": -0.65, "HSE06-D3": -0.82, "ωB97M-V": -0.82}, {"member": "H2O", "note": "0.9 per nm²; O bonded to the surface's Ti at 2.19 Å, hydrogen-bonded; counted from a metastable form of the clean slab; in r²SCAN+rVV10 its class is unchecked against measurements; in RPA+rSE its class is unchecked against measurements", "RPA+rSE": -0.52, "RPA": -0.36, "r²SCAN+rVV10": -0.57, "rev-vdW-DF2": -0.4, "RPBE-D3": -0.23, "HSE06-D3": -0.43, "ωB97M-V": -0.48}, {"member": "HF", "note": "0.9 per nm²; hydrogen-bonded; counted from a metastable form of the clean slab; in r²SCAN+rVV10 its class is unchecked against measurements; in RPA+rSE its class is unchecked against measurements", "RPA+rSE": -0.28, "RPA": -0.17, "r²SCAN+rVV10": -0.3, "rev-vdW-DF2": -0.2, "RPBE-D3": -0.17, "HSE06-D3": -0.24, "ωB97M-V": -0.25}], "agreement": {"margin": 0.05, "all methods": {"on_each_member's_sign": {"agree": 3, "disagree": 0}, "on_each_pair's_order": {"agree": 3, "disagree": 0}}, "RPA against RPA+rSE": {"on_each_member's_sign": {"agree": 3, "disagree": 0}, "on_each_pair's_order": {"agree": 3, "disagree": 0}, "mean_difference": 0.0933, "mean_absolute_difference_as_percent_of_the_mean_size": 17.8, "mean_absolute_difference_in_changes_between_members_as_percent_of_their_mean_size": 30.6}, "r²SCAN+rVV10 against RPA+rSE": {"on_each_member's_sign": {"agree": 3, "disagree": 0}, "on_each_pair's_order": {"agree": 3, "disagree": 0}, "mean_difference": -0.06, "mean_absolute_difference_as_percent_of_the_mean_size": 11.5, "mean_absolute_difference_in_changes_between_members_as_percent_of_their_mean_size": 18.4}, "rev-vdW-DF2 against RPA+rSE": {"on_each_member's_sign": {"agree": 3, "disagree": 0}, "on_each_pair's_order": {"agree": 3, "disagree": 0}, "mean_difference": 0.0767, "mean_absolute_difference_as_percent_of_the_mean_size": 14.6, "mean_absolute_difference_in_changes_between_members_as_percent_of_their_mean_size": 18.4}, "RPBE-D3 against RPA+rSE": {"on_each_member's_sign": {"agree": 3, "disagree": 0}, "on_each_pair's_order": {"agree": 3, "disagree": 0}, "mean_difference": 0.173, "mean_absolute_difference_as_percent_of_the_mean_size": 33.1, "mean_absolute_difference_in_changes_between_members_as_percent_of_their_mean_size": 36.7}, "HSE06-D3 against RPA+rSE": {"on_each_member's_sign": {"agree": 3, "disagree": 0}, "on_each_pair's_order": {"agree": 3, "disagree": 0}, "mean_difference": 0.0267, "mean_absolute_difference_as_percent_of_the_mean_size": 11.5, "mean_absolute_difference_in_changes_between_members_as_percent_of_their_mean_size": 28.6}, "ωB97M-V against RPA+rSE": {"on_each_member's_sign": {"agree": 3, "disagree": 0}, "on_each_pair's_order": {"agree": 3, "disagree": 0}, "mean_difference": 0.00667, "mean_absolute_difference_as_percent_of_the_mean_size": 7.6, "mean_absolute_difference_in_changes_between_members_as_percent_of_their_mean_size": 18.4}}}]}